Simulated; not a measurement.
{"material": "P4/mmm BaNb₄O₆(001) on P6₃/mmc InSe(0001)", "family": "metals on semiconductors and insulators", "design": {"substrate": "InSe", "film": "BaNb4O6", "fit": 1}, "method": "One abrupt interface between two stoichiometric slabs in vacuum, at 0 K, with the film strained to the substrate. Indices are on the axes of each space group's standard setting. Each crystal was relaxed beforehand in r²SCAN+rVV10 in VASP. The learned potential PET-MAD ranked its faces and endings, and with D3 chose the arrangement, and but for magnetic metals and some other magnets set the film's thinning and inner displacements and each slab's far face, which DFT holds as they are. r²SCAN+rVV10 in our DFT code (PAW, 480 eV, dipole correction) relaxed up to 6 Å on each side of the interface, and the same atoms of each slab alone, for up to three pairs of endings. The values are those of the pair with the highest work of separation less the cost of its two cuts, which is the potential's less what the bare slabs gain in DFT. Band edges are those of the unstrained bulk crystals in HSE06, plus any spin–orbit shift from r²SCAN in VASP, lined up by the atoms' potentials in each slab's middle, and followed to the interface along any field there.", "check_against_measurements": {"summary": "The barriers were compared with published measurements on 249 pairs, whatever face was measured and with a pair's two barriers related by its measured gap, and were 0.45 eV off for electrons and 0.53 for holes (root mean square), with the largest misses on wide gaps. Their differences between two substrates under one metal beat predicting none, though for electrons only narrowly without the gaps of over 5 eV, but those between two metals on one substrate didn't: they were 0.44 eV off against 0.38, though 70% of those measured at 0.2 eV or more had the right sign. The works were compared with those of 62 pairs, mostly from liquid drops on ceramics or glass and then raised by 28% (the median by which the solid metals' calculated surface energies exceed their liquids' measured surface tensions), and were 0.76 J/m² too high on average, most of all on nitrides, SiC and diamond, and their differences were worse than predicting none (1.04 against 0.54 J/m²). The dipole is unchecked. Where two metals' barriers were calculated to differ by 0.65 eV or more, the measured difference was typically a third of that, so a ranking of metals is the calculation's, and may not hold in real contacts. The 25 electron barriers that were calculated at 0.6 eV or less, with 1.5 eV or more for holes, were 0.5 eV too low on average. About a fifth of the library was added after this comparison: most of its magnets, ordered alloys and semimetals, every crystal of over 24 atoms, and those with Pr, Nd or a noble gas. Eleven electron barriers with those metals, seven of them Cr's, were then 0.77 eV off, or 0.43 without Cr on BN, which was 2.2 eV too low. Three more were stopped unfinished.", "properties": {"electron barrier": {"bar": "missed, with an error in a change of substrate of 0.63 eV, against a bar of 0.40 and 1.31 for predicting no change", "least_change_taken_as_resolved": "0.65 eV"}, "hole barrier": {"bar": "missed, with an error in a change of substrate of 0.80 eV, against a bar of 0.40 and 1.71 for predicting no change", "least_change_taken_as_resolved": "0.8 eV"}}, "failed": {"a barrier's change between two metals on one substrate": "an error of 0.44 eV, against a bar of 0.40 and 0.38 for predicting no change", "work of separation": "an error in a change of 1.04 J/m², against a bar of 0.45 and 0.54 for predicting no change"}}, "known_limit": "Against measurements of liquid metals on crystals with a gap, this method's works of separation did worse than predicting no change. They are those of ideal, clean faces, and can be many times the measured ones, above all on diamond, SiC and nitrides.", "warnings": ["Nothing tests how far the two crystals would react in time, or whether this interface could be grown. Other faces, endings or oxygen contents can give very different values."], "caution": "Some of these results are doubtful; see the notes after them.", "substrate": {"formula": "InSe", "space_group": "P6_3/mmc", "lattice_lengths_A": [4.026, 4.026, 16.911], "face": "(0001)", "cells_in_the_ending": 1, "outer_planes_before_relaxing": "Se, In at 1.3 Å", "on_the_relaxed_bare_face": "each element's outermost atom lies at a depth of 0.0 Å for Se and 1.3 Å for In", "hse06_gap_eV": 1.12, "r2scan_rvv10_gap_without_spin_orbit_coupling_eV": 0.81, "spin_orbit_coupling_included": true, "bare_ionisation_energy_eV": 5.69, "bare_electron_affinity_eV": 4.57}, "film": {"formula": "BaNb4O6", "space_group": "P4/mmm", "lattice_lengths_A": [4.181, 4.181, 8.195], "face": "(001)", "cells_in_the_ending": 1, "outer_planes_before_relaxing": "BaO, NbO₂ at 2.0 Å", "on_the_relaxed_bare_face": "each element's outermost atom lies at a depth of 0.0 Å for O, 0.1 Å for Ba and 2.1 Å for Nb", "note": "The lattice lengths are the unstrained crystal's, and the bare levels the strained film's.", "bare_work_function_eV": 1.01}, "fit": "5 cells of BaNb₄O₆(001) on 6 of InSe(0001), with [100] along [11-20], in 84.2 Å² and 182 atoms; the film is strained by +0.1% and −3.7% in the plane and +1.5% along its normal", "values": {"electron_barrier_eV": -0.61, "hole_barrier_eV": 1.73, "work_of_separation_J_per_m2": 0.61, "shortest_distance_across_A": 3.23, "interface_dipole_eV": -2.95}, "standard_errors": {"electron_barrier_eV": 0.61, "hole_barrier_eV": 0.61, "interface_dipole_eV": 0.61}, "definitions": {"electron_barrier_eV": "The substrate's conduction edge less the Fermi level.", "hole_barrier_eV": "The Fermi level less the substrate's valence edge.", "work_of_separation_J_per_m2": "The energy to part the interface into two relaxed slabs, with the film still strained.", "shortest_distance_across_A": "The shortest distance between an atom of the substrate and one of the film.", "interface_dipole_eV": "How far joining raises the film's levels against the substrate's, from where a common vacuum level puts them.", "standard_errors": "Rough allowances for tied endings, a field in a slab, charge in r²SCAN's bands or a semimetal's gap on the k-mesh. They aren't statistical, and leave out the method's own error."}, "search": ["the learned potential PET-MAD, with D3's dispersion, relaxed 32 placings of 2 pairs of endings, and has a work of separation of 0.80 J/m² for this one", "InSe ends, before relaxing and in one cell of its face, in Se, In at 1.3 Å", "BaNb₄O₆ ends, before relaxing and in one cell of its face, in BaO, NbO₂ at 2.0 Å"], "other_endings": ["in the same DFT with BaNb₄O₆ ending in NbO₂, Nb₂O at 2.1 Å, which ranks 0.04 J/m² behind: electron barrier −0.35 eV, hole barrier 1.47 eV, dipole −1.29 eV and work of separation 0.56 J/m², with a bare work function of 2.94 eV for BaNb₄O₆ and Nb–Se nearest across (its joined cell's furthest atom, of Se, moved 0.32 Å; less sure, for charge in r²SCAN's own bands and a negative barrier)"], "bonding": "shortest distance across 3.23 Å (O–Se, the film's atom first); contacts within 1.17 times their covalent radii and 0.7 Å of both atoms' shortest: Ba–Se 8.3 per nm² at 3.34–3.70 Å", "structure": {"cell_A": [[4.026, 0.0, 0.0], [0.0, 20.918, 0.0], [0.0, 0.0, 53.76]], "symbols": "Se In In Se Se In In Se Se In In Se Se In In Se Se In In Se Se In In Se Se In In Se Se In In Se Se In In Se Se In In Se Se In In Se Se In In Se Se In In Se Se In In Se Se In In Se Se In In Se Se In In Se Se In In Se O O Nb Nb Nb O Nb O O Ba O O O Nb Nb Nb O Nb O O Ba O O O Nb Nb Nb O Nb O O Ba O O O Nb Nb Nb O Nb O O Ba O O O Nb Nb Nb O Nb O O Ba O O O Nb Nb Nb O Nb O O Ba O O O Nb Nb Nb O Nb O O Ba O O O Nb Nb Nb O Nb O O Ba O O O Nb Nb Nb O Nb O O Ba O O O Nb Nb Nb O Nb O O Ba O", "substrate_atoms": 72, "positions_from_the_learned_potential_A": [[0.01, 2.33, 6.87], [2.02, 1.17, 8.14], [2.01, 1.16, 10.94], [0.0, 2.32, 12.2], [2.01, 1.16, 15.33], [0.0, 2.32, 16.6], [0.0, 2.32, 19.39], [2.01, 1.16, 20.66], [0.0, 2.32, 23.79], [2.01, 1.17, 25.03], [2.04, 1.19, 27.84], [0.03, 2.33, 29.18], [2.02, 5.82, 6.87], [0.01, 4.66, 8.14], [0.0, 4.65, 10.94], [2.01, 5.81, 12.2], [0.0, 4.65, 15.33], [2.01, 5.81, 16.6], [2.01, 5.81, 19.39], [0.0, 4.65, 20.66], [2.01, 5.81, 23.79], [4.02, 4.65, 25.02], [0.03, 4.67, 27.84], [2.04, 5.79, 29.23], [0.01, 9.3, 6.87], [2.02, 8.14, 8.14], [2.01, 8.13, 10.94], [0.0, 9.3, 12.2], [2.01, 8.13, 15.33], [0.0, 9.3, 16.6], [0.0, 9.3, 19.39], [2.01, 8.13, 20.66], [0.0, 9.3, 23.79], [2.01, 8.13, 25.03], [2.05, 8.09, 27.84], [0.03, 9.27, 29.17], [2.02, 12.79, 6.87], [0.01, 11.63, 8.14], [0.0, 11.62, 10.94], [2.01, 12.78, 12.2], [0.0, 11.62, 15.33], [2.01, 12.78, 16.6], [2.01, 12.78, 19.39], [0.0, 11.62, 20.66], [2.01, 12.78, 23.79], [4.02, 11.62, 25.02], [0.03, 11.58, 27.83], [2.04, 12.72, 29.22], [0.01, 16.28, 6.87], [2.02, 15.11, 8.14], [2.01, 15.11, 10.94], [0.0, 16.27, 12.2], [2.01, 15.11, 15.33], [0.0, 16.27, 16.6], [0.0, 16.27, 19.39], [2.01, 15.11, 20.66], [0.0, 16.27, 23.79], [2.01, 15.1, 25.02], [2.04, 15.03, 27.83], [0.03, 16.27, 29.08], [2.02, 19.76, 6.87], [0.01, 18.6, 8.14], [0.0, 18.59, 10.94], [2.01, 19.76, 12.2], [0.0, 18.59, 15.33], [2.01, 19.76, 16.6], [2.01, 19.76, 19.39], [0.0, 18.59, 20.66], [2.01, 19.76, 23.79], [4.02, 18.6, 25.02], [0.03, 18.65, 27.85], [2.04, 19.81, 29.22], [0.04, 14.2, 46.89], [2.06, 16.3, 46.86], [2.06, 14.21, 46.76], [0.04, 14.2, 44.79], [2.06, 16.28, 44.81], [0.04, 16.29, 44.68], [2.05, 14.2, 42.69], [0.04, 14.2, 42.63], [2.06, 16.3, 42.63], [0.04, 16.3, 40.62], [2.05, 14.2, 40.62], [0.04, 14.21, 38.59], [2.05, 16.3, 38.58], [2.05, 14.2, 38.51], [0.04, 14.2, 36.47], [2.05, 16.3, 36.46], [0.04, 16.29, 36.44], [2.05, 14.19, 34.36], [0.04, 14.2, 34.33], [2.05, 16.3, 34.34], [0.05, 16.29, 32.34], [2.04, 14.24, 32.37], [0.04, 10.02, 46.89], [2.06, 12.11, 46.86], [2.06, 10.03, 46.76], [0.04, 10.02, 44.79], [2.06, 12.1, 44.81], [0.04, 12.11, 44.68], [2.05, 10.02, 42.69], [0.04, 10.02, 42.63], [2.06, 12.11, 42.63], [0.04, 12.11, 40.62], [2.05, 10.02, 40.62], [0.04, 10.02, 38.59], [2.05, 12.11, 38.58], [2.05, 10.02, 38.51], [0.04, 10.02, 36.46], [2.05, 12.11, 36.46], [0.04, 12.11, 36.44], [2.05, 10.03, 34.35], [0.04, 10.02, 34.32], [2.05, 12.11, 34.32], [0.04, 12.09, 32.18], [2.05, 10.04, 32.35], [0.04, 5.84, 46.89], [2.06, 7.93, 46.86], [2.06, 5.84, 46.76], [0.04, 5.83, 44.79], [2.06, 7.92, 44.81], [0.04, 7.93, 44.68], [2.05, 5.84, 42.69], [0.04, 5.83, 42.63], [2.06, 7.93, 42.63], [0.04, 7.93, 40.62], [2.05, 5.84, 40.62], [0.04, 5.84, 38.59], [2.05, 7.93, 38.58], [2.05, 5.84, 38.51], [0.04, 5.84, 36.47], [2.05, 7.93, 36.46], [0.04, 7.93, 36.44], [2.05, 5.84, 34.38], [0.04, 5.84, 34.33], [2.05, 7.93, 34.33], [0.04, 7.91, 32.26], [2.05, 5.84, 32.4], [0.04, 1.65, 46.89], [2.06, 3.75, 46.86], [2.06, 1.66, 46.76], [0.04, 1.65, 44.79], [2.06, 3.73, 44.81], [0.04, 3.74, 44.68], [2.05, 1.65, 42.69], [0.04, 1.65, 42.63], [2.06, 3.75, 42.63], [0.04, 3.75, 40.62], [2.05, 1.65, 40.62], [0.04, 1.66, 38.59], [2.05, 3.75, 38.58], [2.05, 1.65, 38.51], [0.04, 1.65, 36.46], [2.05, 3.74, 36.46], [0.04, 3.74, 36.44], [2.05, 1.65, 34.35], [0.04, 1.66, 34.31], [2.05, 3.74, 34.32], [0.04, 3.75, 32.25], [2.05, 1.64, 32.35], [0.04, 18.39, 46.89], [2.06, 20.48, 46.86], [2.06, 18.39, 46.76], [0.04, 18.39, 44.79], [2.06, 20.47, 44.81], [0.04, 20.48, 44.68], [2.05, 18.39, 42.69], [0.04, 18.38, 42.63], [2.06, 20.48, 42.63], [0.04, 20.48, 40.62], [2.05, 18.39, 40.62], [0.04, 18.39, 38.59], [2.05, 20.48, 38.58], [2.05, 18.39, 38.51], [0.04, 18.39, 36.47], [2.05, 20.48, 36.46], [0.04, 20.48, 36.43], [2.05, 18.4, 34.36], [0.04, 18.4, 34.33], [2.05, 20.48, 34.32], [0.03, 20.5, 32.17], [2.05, 18.36, 32.37]], "relaxed_positions_A": [[0.01, 2.33, 6.87], [2.02, 1.17, 8.14], [2.01, 1.16, 10.94], [0.0, 2.32, 12.2], [2.01, 1.16, 15.33], [0.0, 2.32, 16.6], [0.0, 2.32, 19.39], [2.01, 1.16, 20.66], [0.0, 2.32, 23.79], [2.01, 1.16, 25.04], [2.04, 1.15, 27.83], [0.03, 2.33, 29.12], [2.02, 5.82, 6.87], [0.01, 4.66, 8.14], [0.0, 4.65, 10.94], [2.01, 5.81, 12.2], [0.0, 4.65, 15.33], [2.01, 5.81, 16.6], [2.01, 5.81, 19.39], [0.0, 4.65, 20.66], [2.01, 5.81, 23.79], [4.02, 4.65, 25.03], [0.02, 4.66, 27.81], [2.03, 5.77, 29.17], [0.01, 9.3, 6.87], [2.02, 8.14, 8.14], [2.01, 8.13, 10.94], [0.0, 9.3, 12.2], [2.01, 8.13, 15.33], [0.0, 9.3, 16.6], [0.0, 9.3, 19.39], [2.01, 8.13, 20.66], [0.0, 9.3, 23.79], [2.01, 8.14, 25.04], [2.04, 8.07, 27.82], [0.02, 9.25, 29.11], [2.02, 12.79, 6.87], [0.01, 11.63, 8.14], [0.0, 11.62, 10.94], [2.01, 12.78, 12.2], [0.0, 11.62, 15.33], [2.01, 12.78, 16.6], [2.01, 12.78, 19.39], [0.0, 11.62, 20.66], [2.01, 12.78, 23.79], [4.02, 11.62, 25.03], [0.03, 11.59, 27.83], [2.04, 12.7, 29.21], [0.01, 16.28, 6.87], [2.02, 15.11, 8.14], [2.01, 15.11, 10.94], [0.0, 16.27, 12.2], [2.01, 15.11, 15.33], [0.0, 16.27, 16.6], [0.0, 16.27, 19.39], [2.01, 15.11, 20.66], [0.0, 16.27, 23.79], [2.01, 15.11, 25.03], [2.05, 15.0, 27.82], [0.03, 16.26, 29.02], [2.02, 19.76, 6.87], [0.01, 18.6, 8.14], [0.0, 18.59, 10.94], [2.01, 19.76, 12.2], [0.0, 18.59, 15.33], [2.01, 19.76, 16.6], [2.01, 19.76, 19.39], [0.0, 18.59, 20.66], [2.01, 19.76, 23.79], [4.02, 18.59, 25.05], [0.04, 18.65, 27.85], [2.05, 19.81, 29.21], [0.04, 14.2, 46.89], [2.06, 16.3, 46.86], [2.06, 14.21, 46.76], [0.04, 14.2, 44.8], [2.06, 16.28, 44.81], [0.04, 16.29, 44.68], [2.05, 14.2, 42.69], [0.04, 14.2, 42.63], [2.06, 16.3, 42.63], [0.04, 16.3, 40.62], [2.05, 14.2, 40.62], [0.04, 14.2, 38.59], [2.05, 16.3, 38.58], [2.05, 14.2, 38.51], [0.04, 14.2, 36.47], [2.05, 16.3, 36.47], [0.04, 16.3, 36.45], [2.05, 14.2, 34.37], [0.04, 14.2, 34.34], [2.05, 16.3, 34.34], [0.04, 16.3, 32.36], [2.05, 14.22, 32.38], [0.04, 10.02, 46.89], [2.06, 12.11, 46.86], [2.06, 10.03, 46.76], [0.04, 10.02, 44.8], [2.06, 12.1, 44.81], [0.04, 12.11, 44.68], [2.05, 10.02, 42.69], [0.04, 10.02, 42.63], [2.06, 12.11, 42.63], [0.04, 12.11, 40.62], [2.05, 10.02, 40.62], [0.04, 10.02, 38.59], [2.05, 12.11, 38.58], [2.05, 10.02, 38.51], [0.04, 10.02, 36.47], [2.05, 12.11, 36.47], [0.04, 12.11, 36.44], [2.05, 10.02, 34.37], [0.04, 10.02, 34.33], [2.05, 12.11, 34.32], [0.04, 12.09, 32.25], [2.05, 10.02, 32.36], [0.04, 5.83, 46.89], [2.06, 7.93, 46.86], [2.06, 5.84, 46.76], [0.04, 5.83, 44.8], [2.06, 7.92, 44.81], [0.04, 7.93, 44.68], [2.05, 5.84, 42.69], [0.04, 5.83, 42.63], [2.06, 7.93, 42.63], [0.04, 7.93, 40.62], [2.05, 5.84, 40.62], [0.04, 5.84, 38.59], [2.05, 7.93, 38.58], [2.05, 5.84, 38.51], [0.04, 5.84, 36.47], [2.05, 7.93, 36.47], [0.04, 7.93, 36.45], [2.05, 5.84, 34.39], [0.04, 5.84, 34.34], [2.05, 7.93, 34.33], [0.04, 7.92, 32.31], [2.05, 5.84, 32.39], [0.04, 1.65, 46.89], [2.06, 3.74, 46.86], [2.06, 1.66, 46.76], [0.04, 1.65, 44.8], [2.06, 3.73, 44.81], [0.04, 3.74, 44.68], [2.05, 1.65, 42.69], [0.04, 1.65, 42.63], [2.06, 3.74, 42.63], [0.04, 3.75, 40.62], [2.05, 1.65, 40.62], [0.04, 1.65, 38.59], [2.05, 3.75, 38.58], [2.05, 1.65, 38.51], [0.04, 1.65, 36.47], [2.05, 3.74, 36.47], [0.04, 3.74, 36.45], [2.05, 1.65, 34.37], [0.04, 1.66, 34.33], [2.05, 3.74, 34.33], [0.04, 3.75, 32.3], [2.05, 1.65, 32.36], [0.04, 18.39, 46.89], [2.06, 20.48, 46.86], [2.06, 18.39, 46.76], [0.04, 18.38, 44.8], [2.06, 20.47, 44.81], [0.04, 20.48, 44.68], [2.05, 18.39, 42.69], [0.04, 18.38, 42.63], [2.06, 20.48, 42.63], [0.04, 20.48, 40.62], [2.05, 18.39, 40.62], [0.04, 18.39, 38.59], [2.05, 20.48, 38.58], [2.05, 18.39, 38.51], [0.04, 18.39, 36.47], [2.05, 20.48, 36.47], [0.04, 20.48, 36.44], [2.05, 18.4, 34.37], [0.04, 18.39, 34.34], [2.05, 20.48, 34.32], [0.04, 20.5, 32.24], [2.05, 18.37, 32.38]], "largest_force_eV_per_A": 0.067}, "notes_on_the_results": {"warnings": ["The Fermi level has reached r²SCAN's own conduction band, whose carriers hold it back, so the barriers are less sure. The edges are read just behind the relaxed atoms.", "A negative barrier's size isn't reliable, since the edges were corrected after the charge had settled, and the k-mesh misses the band's extremum. It means that there is little or no barrier, and that the other is about the gap."]}, "run_times": ["structure search with the learned potential PET-MAD and D3 (182 atoms): 243 s on 16 vCPUs (AMD EPYC).", "r²SCAN+rVV10 potentials and edges of a bulk crystal in our DFT code (8 atoms): 8 s on 16 vCPUs (Intel Xeon).", "HSE06 band edges of a bulk crystal in our DFT code (8 atoms): 14 s on 16 vCPUs (Intel Xeon).", "r²SCAN+rVV10 relaxation of a slab in our DFT code, 5 runs (72 to 182 atoms): 97 to 3,225 s each on 16 vCPUs (AMD EPYC, Intel Xeon).", "r²SCAN+rVV10 single point of a slab in our DFT code, 2 runs (182 atoms): 302 to 490 s each on 60 vCPUs (Intel Xeon).", "r²SCAN+rVV10 single point of a slab in our DFT code, 3 runs (72 to 110 atoms): 63 to 183 s each on 16 vCPUs (Intel Xeon)."]}